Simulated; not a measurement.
{"reaction": "WCl5F + HF → WCl4F2 + HCl", "what": "Protolysis in the gas: the F of HF takes the place of Cl on W, and that leaves with its H.", "about": "One reaction of two uncharged molecules in the gas. The first is a precursor for atomic layer or chemical vapour deposition, a fragment of one or the product of its earlier exchanges, and the other a co-reactant, etchant, by-product or radical that it may meet. Such reactions run where doses overlap, and are only analogues of those on a surface. The reaction was listed by rule, so the same pair may react faster in another way, and its molecules may never have been made. Each is taken as a monomer, though some, such as BH3 and many of Al's, dimerise. Formulas show which atoms are joined, and no multiple bonds.", "method": {"program": "PySCF 2.15.1, in Gaussian basis sets with density fitting. Elements beyond Kr have scalar-relativistic core potentials, and lighter ones no relativity.", "search": "The learned potential OrbMol-v2 searched each molecule's shapes, conformers and spins. It sought the path from random guesses with the bonds half made, and by drawing the free molecules together, and followed each saddle down on both sides. Isomers of one complex are taken to interconvert freely.", "structures": "The lowest few forms of each molecule and the lowest path's saddles were relaxed in ωB97X-D3(BJ), in def2-TZVP with def2-SVP on C and H. So were that path's intermediates, and the reactants' complex and the deepest one where the potential binds them by over 34 kJ/mol, in one whole spin. That functional also gave the harmonic vibrations (by finite differences), the dipoles, the Mayer bond orders and the Hirshfeld charges, whose free atoms are spherical, spin-restricted Hartree–Fock ones.", "energies": "Single points on those structures in def2-TZVPD, with no counterpoise correction. ωB97M-V is the main method, and each molecule has the spin that is lowest in it. Open shells are unrestricted, and so is a singlet saddle, pair's complex or molecule with a partly filled d shell, where ωB97X-D3(BJ) finds that lower. Those states were tested for stability only in that functional, from which the others start. The d⁰ molecules of Cr, Ru and Os were tested too, unless a doubt says otherwise, but are taken as open shells only where all four functionals prefer that by 8 kJ/mol or more, since exact exchange favours it. Other singlet molecules are restricted and untested. r²SCAN has no exact exchange, and usually puts barriers too low. Spin–orbit coupling is left out, but for the levels of free O, OH and halogen atoms, which are from separate first-order PBE0 runs in our DFT code.", "CCSD(T)": "On restricted Hartree–Fock orbitals with a frozen core, in def2-TZVPP, plus MP2's change on going to def2-QZVPP. It isn't extrapolated to a complete basis. Transition metals' outer s and p shells, and the d shells of Ga to Br and In to I, are correlated in these valence bases with no counterpoise correction, which overbinds their saddles and complexes (by up to 26 kJ/mol, or 39%, in a few tests in MP2).", "thermal_terms": "Ideal gases at 1 bar, of rigid rotors with unscaled harmonic vibrations, each in one conformer. The entropy of modes under about 100 cm⁻¹ is damped by Grimme's formula. All the methods share these terms.", "rates": "Transition-state theory from the free reactants over each saddle, with Eckart's tunnelling. That is in series with their meeting, as hard spheres 5 Å across, and with the products' parting, by detailed balance with such a meeting (or for a single product, with its falling apart at kT/h). They're forward rates, in the limit of high pressure, with any complex in a steady state. An error of 10 kJ/mol changes one eightfold at 300 °C. The shared entropies' error can be tenfold too, and isn't in the spread."}, "known_errors": ["Against measurements on small molecules, ωB97M-V missed three of our five marks. Its reaction enthalpies are off by 7 kJ/mol on average (8%) in 27 cases with no transition metal, which passed, and by 20 (24%) in 14 with one, which missed. Its 16 rates of abstraction are off threefold on average, which passed. Its 12 other rates are off twentyfold, and their changes between like cases by 106%, which missed. The worst are its only two of transition metals: Ti(NMe2)4 with NH3 is ten million times too slow, for no known reason, and Fe(CO)4 with H2, which changes spin, 20,000 times too fast. Its 20 activation energies are off by 7 kJ/mol (42%), which missed. In that order CCSD(T), which lacks that Ti case, is off by 6%, 16%, elevenfold, eightfold and 21%. Four more cases have no calculated rate. Nearly all the rates are of silanes and germanes, and none is of Mo, W, Ru, Rh or Ir, nor of an exchange between centres, a silylation, an addition to an oxo or a transfer of O.", "In 47 random cases with a rate, most of them small, a separate search from other random starts gave one over ten times higher in 1 (2%), by 300,000 times, and over ten times lower in 2.", "DFT refines only the potential's lowest saddle for a stage, unless that fails. "], "molecules": {"WCl5F": {"spin": "singlet", "reacting_bonds": ["W–Cl 2.26 Å, order 1.24"], "charges_e": ["W +0.63"], "dipole_D": 0.71, "symmetry_number": 4}, "HF": {"spin": "singlet", "reacting_bonds": ["H–F 0.93 Å, order 0.97"], "dipole_D": 1.9, "symmetry_number": 1}, "WCl4F2": {"spin": "singlet", "reacting_bonds": ["W–F 1.84 Å, order 1.10"], "charges_e": ["W +0.70"], "dipole_D": 0.01, "symmetry_number": 8}, "HCl": {"spin": "singlet", "reacting_bonds": ["H–Cl 1.28 Å, order 0.99"], "dipole_D": 1.26, "symmetry_number": 1}}, "reaction_enthalpy_at_298_K_kJ_mol": {"ωB97M-V": -40.2, "PW6B95-D3(BJ)": -28.5, "PBE0-D3(BJ)": -26.4, "r²SCAN-D4": -38.5, "CCSD(T)": -28.1, "range": "13.8 kJ/mol, 43% of their mean size", "signs": "agree"}, "of_which_zero_point_kJ_mol": -3.7, "reaction_entropy_at_298_K_J_mol_K": -3.0, "ωB97M-V_reaction_free_energy_at_1_bar_kJ_mol": {"100 °C": -39.1, "200 °C": -38.9, "300 °C": -38.7, "400 °C": -38.4}, "paths": [{"whole_spin": "singlet", "tries": 192, "path": "The lowest found. A lower one may exist.", "stages": [{"saddle_between": "the reactants' complex and the products' complex, by descents in DFT", "imaginary_mode_cm-1": "470i", "enthalpy_over_the_free_reactants_at_298_K_kJ_mol": {"ωB97M-V": 65.3, "PW6B95-D3(BJ)": 74.2, "PBE0-D3(BJ)": 74.6, "r²SCAN-D4": 60.9, "CCSD(T)": 78.4, "range": "17.5 kJ/mol, 25% of their mean size", "signs": "agree"}, "of_which_zero_point_kJ_mol": -1.8, "entropy_at_298_K_J_mol_K": -147.7, "parting": ["W–Cl 2.71 Å, order 0.52", "H–F 1.21 Å, order 0.36"], "forming": ["W–F 2.12 Å, order 0.53", "H–Cl 1.47 Å, order 0.59"], "charge_on_the_first_reactants_atoms_e": 0.04, "structure_Å": "W 0.00 0.00 0.00; Cl -0.63 2.15 -0.13; Cl 2.21 0.50 0.36; Cl -1.59 -0.15 -2.19; Cl 0.17 -0.20 2.27; Cl 0.42 -2.12 -0.60; F -1.70 -0.48 0.56; F 0.87 0.42 -1.88; H -0.18 0.22 -2.44"}]}], "rates": {"°C": [100, 200, 300, 400], "log10_rate_constant_cm3_per_molecule_and_s": {"ωB97M-V": [-23.2, -21.1, -19.7, -18.7], "PW6B95-D3(BJ)": [-24.4, -22.1, -20.5, -19.4], "PBE0-D3(BJ)": [-24.5, -22.1, -20.5, -19.4], "r²SCAN-D4": [-22.6, -20.6, -19.3, -18.3], "CCSD(T)": [-25.0, -22.5, -20.9, -19.7], "range": [2.4, 1.9, 1.6, 1.4]}, "ωB97M-V_log10_chance_per_collision": [-13.9, -11.8, -10.5, -9.5], "ωB97M-V_limited_at_300_°C_by": "a saddle", "ωB97M-V_tunnelling_factor_at_the_highest_saddle": [1.2, 1.1, 1.1, 1.0]}, "run_times": ["search over shapes, conformers and spins, with the learned potential OrbMol-v2, 4 runs (2 to 7 atoms): 10 to 25 s each on 4 vCPUs (AMD EPYC).", "ωB97X-D3(BJ) relaxations and vibrations, and single points in four functionals, in PySCF, 2 runs (7 atoms): 568 to 905 s each on 8 vCPUs (AMD EPYC, Intel Xeon).", "ωB97X-D3(BJ) relaxations and vibrations, and single points in four functionals, in PySCF, 2 runs (2 atoms): 8 to 10 s each on 4 vCPUs (AMD EPYC).", "search for a reaction's path, with the learned potential OrbMol-v2, 2 runs (9 atoms): 125 to 302 s each on 16 vCPUs (AMD EPYC, Intel Xeon).", "ωB97X-D3(BJ) saddle search and vibrations, and single points in four functionals, in PySCF (9 atoms): 2,708 s on 8 vCPUs (AMD EPYC).", "CCSD(T) in a triple-zeta basis, and MP2 in that and a quadruple-zeta one, in PySCF, 3 runs (7 to 9 atoms): 993 to 4,023 s each on 16 vCPUs (AMD EPYC, Intel Xeon).", "CCSD(T) in a triple-zeta basis, and MP2 in that and a quadruple-zeta one, in PySCF, 2 runs (2 atoms): 4 s each on 4 vCPUs (AMD EPYC)."]}